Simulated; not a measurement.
{"series": "Core-level shifts of the host's atoms around a guest on a site of Si next to an interstitial H in zircon, ZrSiO₄", "what_changes": "the guest and the charge, and with them at times the shape or the kind of site", "about": "These values are gathered from the members' own records, and the series may have further members that aren't given here. A pair of members is compared in the methods that have both. The methods disagree on it if two put it in opposite orders, each by more than any stated margin, and it's otherwise too close to tell if one is within that margin. Signs are counted likewise. A percentage is null where the mean size is within the margin. Agreement between methods doesn't show that they're right.", "quantities": [{"quantity": "the O 1s shift of any O that is bonded to H, or else of the defect's own O, or else of the one whose bonds it changes most, or if our count of bonds finds none, of the one within 5.5 Å that has the largest initial-state shift, against its own site in the perfect crystal (or, if it's on none, the mean of the sites), in eV", "methods_and_checks": ["Each is a ΔSCF shift in VASP, with a whole core hole, on r²SCAN's structure in a cell of 180 sites, and is positive for a higher binding energy. A small v is a vacancy. This method missed its lab check: r²SCAN's shifts of hosts' atoms were a mean 56% off those measured for the same bonds at surfaces, at interfaces and in films, mostly too large at charged defects and too small at neutral ones, and its shifts of guests were 89% off. That of Si–H in silicon had the wrong sign, and no metal's line was checked."], "members": [{"member": "Al_Si–H_i(0)", "note": "The O is on or near a site of its own, 1.0 Å from the nearest part of the defect, and has 1 H at 0.99 Å, 1 Al at 1.80 Å and 2 Zr at 2.23 to 2.42 Å.", "r²SCAN": 1.75, "HSE06": 1.77, "PBEsol": 1.61}, {"member": "P_Si–H_i(-2)", "note": "The O is on or near a site of its own, 1.8 Å from the nearest part of the defect, and has 1 P at 1.81 Å and 2 Zr at 2.05 Å.", "r²SCAN": -1.65, "HSE06": -1.72, "PBEsol": -1.56}, {"member": "P_Si–H_i(0)", "note": "The O is on or near a site of its own, 1.6 Å from the nearest part of the defect, and has 1 P at 1.63 Å and 2 Zr at 2.13 to 2.19 Å.", "r²SCAN": 0.13, "HSE06": 0.12, "PBEsol": 0.13}], "agreement": {"margin": 0.1, "all methods": {"on_each_member's_sign": {"agree": 3, "disagree": 0}, "on_each_pair's_order": {"agree": 3, "disagree": 0}}, "HSE06 against r²SCAN": {"on_each_member's_sign": {"agree": 3, "disagree": 0}, "on_each_pair's_order": {"agree": 3, "disagree": 0}, "mean_difference": -0.02, "mean_absolute_difference_as_percent_of_the_mean_size": 2.8, "mean_absolute_difference_in_changes_between_members_as_percent_of_their_mean_size": 2.6}, "PBEsol against r²SCAN": {"on_each_member's_sign": {"agree": 3, "disagree": 0}, "on_each_pair's_order": {"agree": 3, "disagree": 0}, "mean_difference": -0.0167, "mean_absolute_difference_as_percent_of_the_mean_size": 6.5, "mean_absolute_difference_in_changes_between_members_as_percent_of_their_mean_size": 6.8}}}]}